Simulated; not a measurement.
{"property": "nucleation of a metal on a surface: a small cluster, flat against heaped", "metal": "Pt", "atoms": 6, "substrate": "W(110)", "series": ["Pt clusters on W(110), by the number of atoms", "Clusters of 6 atoms on W(110), by the metal", "Clusters of 6 Pt atoms, by the substrate"], "slab": "The slab was cut from the bulk crystal, and its lowest 48 atoms are held. Its cell has 96 atoms.", "method": "Plane-wave PAW DFT, with a dipole correction, a 3×3 k-mesh and 0.15 eV of Gaussian smearing, from which the energies are extrapolated to none. r²SCAN+rVV10 (cutoff 570 eV) chose the structures. RPBE (420 eV) and PBEsol (420 eV) relaxed those again wherever they give a value, with no wider search. Each of these has its own lattice constant. In the DFT code each final energy had a search for lower electronic states with collinear spins, which doesn't try every magnetic order. There is no spin–orbit, zero-point or thermal term, and no vibrations were calculated. The free atom is in each method's lowest state, which needn't be the real atom's.", "search": "The learned potentials PET-MAD-S v1.6.0 and PET-OMat-S v1.0.0 (with D3) relaxed 240 random, grown and altered starts, and any that split or came within 4.3 Å of its periodic image was dropped. r²SCAN+rVV10 at 450 eV on a 2×2 k-mesh shifted off Γ began to relax 15 of their low structures, and went on with 7, of which 3 had the full settings. A potential also chose some of the relaxations' steps, but every structure here ends on DFT's own forces (at most 0.06 eV/Å, or 0.08 in the other relaxed methods).", "definitions": "A cluster is heaped if an atom sits on top of others, or stands over 1.2 Å above one and clearly further from the slab, so an upright one counts. Any other is called flat, and can be tilted, puckered or even three-dimensional. Either may be a saddle. One under which a bond of the slab has parted counts apart, as reacted. Reactions, alloying and defects weren't searched for. But for their difference, the energies are of the lower of flat and heaped, and a positive binding is a gain.", "known_errors": "This method missed our own marks against measurements. In r²SCAN+rVV10, dimers' binding on metals had a median error of 47% (0.09 eV; always guessing the measured median gives 34%), too strong in 6 of 14, with the right sign in 10 of 11 changes over 0.1 eV. Lone atoms' binding, nearly all on metals, had a median error of 26% (0.53 eV; always guessing the measured median gives 15%), too strong in 21 of 26, with the right sign in 48 of 62 changes over 0.1 eV. Whether the flat cluster of six is the lower gave the observed wetting in 50 of 59 pairs, and wrongly said 'wets' in 9 and 'does not wet' in 0, while guessing that metals alone are wetted gets 50. No nitride, silica or passivated face was among these. A search of twice the effort from another seed, on 25 random pairs of this sort, ended over 0.1 eV lower for 8 of 129 structures and as much higher for 1 (by at most 1.2 eV, or 11% of that one's binding against free atoms). It found 6 forms that the first hadn't, and missed 3. With a denser mesh (and a metal one layer thicker) or a wider sheet, the binding per atom of 12 clusters of four against free atoms moved by at most 0.09 eV (2%). Heaped less flat moved by at most 0.11 eV (10% of its mean size), but for one case whose new search missed the lowest heap, by 2.0 eV.", "doubts": ["Some of these results are doubtful; see the notes after them."], "energies_eV": {"heaped less flat, for the whole cluster (positive if flat is lower)": {"r²SCAN+rVV10": 2.45, "RPBE": 2.11, "PBEsol": 2.37}, "binding per atom, against lone adatoms": {"r²SCAN+rVV10": 0.19, "RPBE": 0.08, "PBEsol": 0.22}, "binding of the last atom, against a lone adatom": {"r²SCAN+rVV10": 0.27, "RPBE": 0.12, "PBEsol": 0.29}, "energy per atom over the bulk metal": {"r²SCAN+rVV10": -0.96, "RPBE": -1.13, "PBEsol": -0.89}, "binding per atom, against free atoms": {"r²SCAN+rVV10": 7.07, "RPBE": 5.96, "PBEsol": 7.31}, "binding against two clusters, of 4 and 2 atoms": {"r²SCAN+rVV10": 0.51, "RPBE": 0.32, "PBEsol": 0.52}, "binding against two clusters, of 3 and 3 atoms": {"r²SCAN+rVV10": 0.51, "RPBE": 0.33, "PBEsol": 0.54}}, "agreement_on_the_sign": {"heaped less flat, for the whole cluster (positive if flat is lower)": "all 3 methods agree", "binding per atom, against lone adatoms": "all 3 methods agree"}, "structures_in_r²SCAN+rVV10": {"surface_cell_ang": [[10.95, -7.74], [7.3, 10.33]], "flat": {"shape": "a line", "raised_atoms": 0, "distances_between_neighbours_ang": [2.71, 2.71, 2.71, 2.75, 2.75], "each_atom's_nearest_in_the_slab_ang": ["W 2.52, W 2.53, W 2.83", "W 2.56, W 2.57, W 2.84, W 2.93", "W 2.55, W 2.56, W 2.86, W 2.89", "W 2.55, W 2.56, W 2.87, W 2.88", "W 2.56, W 2.57, W 2.85, W 2.91", "W 2.52, W 2.53, W 2.84"], "heights_over_the_clean_slab's_highest_atom_but_H_ang": [1.91, 1.96, 1.94, 1.94, 1.95, 1.91], "largest_move_of_a_slab_atom_but_H_ang": 0.19, "bader_charge_e": -4.38, "atoms'_Hirshfeld_moments_muB": [0.0, 0.0, 0.0, 0.0, 0.0, 0.0], "moment_of_the_cell_muB": 0.0, "work_function_eV": 4.6, "binding_within_the_cluster_lifted_off_and_frozen_eV": 11.03, "binding_of_that_frozen_cluster_to_the_slab_eV": 31.41, "distance_to_its_periodic_image_ang": 5.3, "atoms_from_its_middle_ang": ["Pt 6.81 0.05 -0.02", "Pt 4.07 0.02 0.02", "Pt 1.36 0.01 0.00", "Pt -1.36 -0.01 0.00", "Pt -4.07 -0.02 0.02", "Pt -6.81 -0.05 -0.02"], "nearest_slab_atoms_ang": ["W -7.82 -1.37 -1.91", "W 7.84 1.36 -1.91", "W 5.81 -1.38 -1.86", "W -5.80 1.37 -1.86", "W 0.32 -1.40 -1.86", "W -2.42 -1.40 -1.86", "W -0.30 1.39 -1.86", "W 2.44 1.39 -1.86", "W 3.07 -1.39 -1.86", "W -3.05 1.38 -1.86", "W -5.13 -1.41 -1.87", "W 5.15 1.40 -1.87", "W -8.60 1.27 -1.88", "W 8.62 -1.28 -1.88"]}, "heaped": {"shape": "three-dimensional", "raised_atoms": 1, "distances_between_neighbours_ang": [2.56, 2.61, 2.61, 2.75, 2.75, 2.84, 3.01, 3.2], "each_atom's_nearest_in_the_slab_ang": ["W 2.53, W 2.55, W 2.76", "W 2.56, W 2.57, W 2.86", "W 2.55, W 2.57, W 2.84, W 2.93", "W 2.51, W 2.53, W 2.80", "W 2.54, W 2.55, W 2.66", "W 3.87"], "heights_over_the_clean_slab's_highest_atom_but_H_ang": [1.96, 1.98, 1.95, 1.89, 1.98, 3.89], "largest_move_of_a_slab_atom_but_H_ang": 0.17, "bader_charge_e": -3.73, "atoms'_Hirshfeld_moments_muB": [0.0, 0.0, 0.0, 0.0, 0.0, 0.0], "moment_of_the_cell_muB": 0.0, "work_function_eV": 4.78, "binding_within_the_cluster_lifted_off_and_frozen_eV": 14.08, "binding_of_that_frozen_cluster_to_the_slab_eV": 25.91, "distance_to_its_periodic_image_ang": 6.6, "atoms_from_its_middle_ang": ["Pt -0.56 3.32 -0.32", "Pt 0.44 0.66 -0.29", "Pt 1.40 -1.91 -0.32", "Pt 2.27 -4.53 -0.39", "Pt -2.57 0.83 -0.30", "Pt -0.98 1.62 1.61"], "nearest_slab_atoms_ang": ["W 1.39 -5.96 -2.25", "W 3.31 -3.11 -2.20", "W -1.28 1.85 -2.24", "W -3.17 -0.75 -2.21", "W 2.40 -0.52 -2.22", "W 0.57 4.58 -2.24", "W -0.41 -0.81 -2.21", "W 0.47 -3.39 -2.21", "W 1.49 2.01 -2.22", "W -4.08 1.89 -2.21", "W -2.18 4.49 -2.22", "W 4.14 -5.81 -2.21"]}}, "lone_adatom": {"binding_against_the_free_atom_eV": {"r²SCAN+rVV10": 6.88, "RPBE": 5.88, "PBEsol": 7.09}, "in_r²SCAN+rVV10": {"each_atom's_nearest_in_the_slab_ang": ["W 2.52, W 2.52, W 2.89"], "heights_over_the_clean_slab's_highest_atom_but_H_ang": [1.91], "largest_move_of_a_slab_atom_but_H_ang": 0.09, "bader_charge_e": -0.8, "atoms'_Hirshfeld_moments_muB": [0.0], "moment_of_the_cell_muB": 0.0, "work_function_eV": 4.83}}, "free_atom's_unpaired_electrons": {"r²SCAN+rVV10": 2.0, "RPBE": 2.0, "PBEsol": 2.0}, "bulk_metal_cohesive_energy_eV": {"r²SCAN+rVV10": 6.11, "RPBE": 4.83, "PBEsol": 6.41}, "clean_slab_in_r²SCAN+rVV10": {"work_function_eV": 4.98}, "other_runs": "Those of the lone adatom, the clean slab and the other references are in this pair's record of two atoms, and each smaller cluster's in its own.", "notes_on_the_results": {"doubts": ["The program questioned the state or energy of the free atom in PBEsol (fractionally_occupied_shell)."]}, "run_times": ["search for a cluster's structures on the learned potential PET-MAD-S v1.6.0 (102 atoms): 515 s on 8 vCPUs (AMD EPYC).", "search for a cluster's structures on the learned potential PET-OMat-S v1.0.0 (102 atoms): 321 s on 8 vCPUs (AMD EPYC).", "r²SCAN+rVV10 points of a first look at a cluster (first steps chosen on PET-MAD-S v1.6.0, corrected to them), in the DFT code, 7 runs (102 atoms): 156 to 246 s each on 8 vCPUs (AMD EPYC, Intel Xeon).", "r²SCAN+rVV10 points of a first look at a cluster (first steps chosen on PET-OMat-S v1.0.0, corrected to them), in the DFT code, 8 runs (102 atoms): 155 to 428 s each on 8 vCPUs (AMD EPYC, Intel Xeon).", "r²SCAN+rVV10 points that relax a cluster (first steps chosen on PET-OMat-S v1.0.0, corrected to them), in the DFT code, 5 runs (102 atoms): 184 to 627 s each on 8 vCPUs (AMD EPYC, Intel Xeon).", "r²SCAN+rVV10 points that relax a cluster (first steps chosen on PET-MAD-S v1.6.0, corrected to them), in the DFT code (102 atoms): 527 s on 8 vCPUs (Intel Xeon).", "r²SCAN+rVV10 points that relax a cluster, with the search for lower states (first steps chosen on PET-OMat-S v1.0.0, corrected to them), in the DFT code, 2 runs (102 atoms): 833 to 875 s each on 32 vCPUs (AMD EPYC).", "r²SCAN+rVV10 points that relax a cluster, with the search for lower states (first steps chosen on PET-MAD-S v1.6.0, corrected to them), in the DFT code (102 atoms): 700 s on 32 vCPUs (AMD EPYC).", "RPBE points that relax a cluster, with the search for lower states (first steps chosen on PET-OMat-S v1.0.0, corrected to them), in the DFT code (102 atoms): 483 s on 32 vCPUs (Intel Xeon).", "PBEsol points that relax a cluster, with the search for lower states (first steps chosen on PET-OMat-S v1.0.0, corrected to them), in the DFT code (102 atoms): 190 s on 32 vCPUs (Intel Xeon).", "r²SCAN+rVV10 single points of a cluster lifted off its slab, with the search for lower states, in the DFT code, 2 runs (6 atoms): 610 to 2,149 s each on 8 vCPUs (AMD EPYC).", "RPBE points that relax a cluster, with the search for lower states (first steps chosen on PET-MAD-S v1.6.0, corrected to them), in the DFT code (102 atoms): 225 s on 32 vCPUs (AMD EPYC).", "PBEsol points that relax a cluster, with the search for lower states (first steps chosen on PET-MAD-S v1.6.0, corrected to them), in the DFT code (102 atoms): 292 s on 32 vCPUs (Intel Xeon)."]}